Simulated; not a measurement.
{"reaction": "Pt(CH3)2(cod) + SiH2Cl2 → PtH(CH3)(cod) + SiHCl2CH3", "what": "Exchange of ligands in the gas: CH3 on Pt changes places with H on the Si of SiH2Cl2.", "abbreviations": {"cod": "1,5-cyclooctadiene, C8H12"}, "about": "One reaction of two uncharged molecules in the gas. The first is a precursor for atomic layer or chemical vapour deposition, a fragment of one or the product of its earlier exchanges, and the other a co-reactant, etchant, by-product or radical that it may meet. Such reactions run where doses overlap, and are only analogues of those on a surface. The reaction was listed by rule, so the same pair may react faster in another way, and its molecules may never have been made. Each is taken as a monomer, though some, such as BH3 and many of Al's, dimerise. Formulas show which atoms are joined, and no multiple bonds.", "method": {"program": "PySCF 2.15.1, in Gaussian basis sets with density fitting. Elements beyond Kr have scalar-relativistic core potentials, and lighter ones no relativity.", "search": "The learned potential OrbMol-v2 searched each molecule's shapes, conformers and spins. It sought the path from random guesses with the bonds half made, and by drawing the free molecules together, and followed each saddle down on both sides. Isomers of one complex are taken to interconvert freely.", "structures": "The lowest few forms of each molecule and the lowest path's saddles were relaxed in ωB97X-D3(BJ), in def2-TZVP with def2-SVP on C and H. So were that path's intermediates, and the reactants' complex and the deepest one where the potential binds them by over 34 kJ/mol, in one whole spin. That functional also gave the harmonic vibrations (by finite differences), the dipoles, the Mayer bond orders and the Hirshfeld charges, whose free atoms are spherical, spin-restricted Hartree–Fock ones.", "energies": "Single points on those structures in def2-TZVPD, with no counterpoise correction. ωB97M-V is the main method, and each molecule has the spin that is lowest in it. Open shells are unrestricted, and so is a singlet saddle, pair's complex or molecule with a partly filled d shell, where ωB97X-D3(BJ) finds that lower. Those states were tested for stability only in that functional, from which the others start. The d⁰ molecules of Cr, Ru and Os were tested too, unless a doubt says otherwise, but are taken as open shells only where all four functionals prefer that by 8 kJ/mol or more, since exact exchange favours it. Other singlet molecules are restricted and untested. r²SCAN has no exact exchange, and usually puts barriers too low. Spin–orbit coupling is left out, but for the levels of free O, OH and halogen atoms, which are from separate first-order PBE0 runs in our DFT code.", "thermal_terms": "Ideal gases at 1 bar, of rigid rotors with unscaled harmonic vibrations, each in one conformer. The entropy of modes under about 100 cm⁻¹ is damped by Grimme's formula. All the methods share these terms.", "rates": "Transition-state theory from the free reactants over each saddle, with Eckart's tunnelling. That is in series with their meeting, as hard spheres 5 Å across, and with the products' parting, by detailed balance with such a meeting (or for a single product, with its falling apart at kT/h). They're forward rates, in the limit of high pressure, with any complex in a steady state. An error of 10 kJ/mol changes one eightfold at 300 °C. The shared entropies' error can be tenfold too, and isn't in the spread."}, "known_errors": ["Against measurements on small molecules, ωB97M-V missed three of our five marks. Its reaction enthalpies are off by 7 kJ/mol on average (8%) in 27 cases with no transition metal, which passed, and by 20 (24%) in 14 with one, which missed. Its 16 rates of abstraction are off threefold on average, which passed. Its 12 other rates are off twentyfold, and their changes between like cases by 106%, which missed. The worst are its only two of transition metals: Ti(NMe2)4 with NH3 is ten million times too slow, for no known reason, and Fe(CO)4 with H2, which changes spin, 20,000 times too fast. Its 20 activation energies are off by 7 kJ/mol (42%), which missed. In that order CCSD(T), which lacks that Ti case, is off by 6%, 16%, elevenfold, eightfold and 21%. Four more cases have no calculated rate. Nearly all the rates are of silanes and germanes, and none is of Mo, W, Ru, Rh or Ir, nor of an exchange between centres, a silylation, an addition to an oxo or a transfer of O.", "In 47 random cases with a rate, most of them small, a separate search from other random starts gave one over ten times higher in 1 (2%), by 300,000 times, and over ten times lower in 2.", "DFT refines only the potential's lowest saddle for a stage, unless that fails. "], "molecules": {"Pt(CH3)2(cod)": {"spin": "singlet", "reacting_bonds": ["Pt–C 2.06 Å, order 0.93"], "charges_e": ["Pt +0.36"], "dipole_D": 3.82, "symmetry_number": 2}, "SiH2Cl2": {"spin": "singlet", "reacting_bonds": ["Si–H 1.47 Å, order 0.94"], "charges_e": ["Si +0.35"], "dipole_D": 1.23, "symmetry_number": 2}, "PtH(CH3)(cod)": {"spin": "singlet", "reacting_bonds": ["Pt–H 1.59 Å, order 0.92"], "charges_e": ["Pt +0.27"], "dipole_D": 4.08, "symmetry_number": 1}, "SiHCl2CH3": {"spin": "singlet", "reacting_bonds": ["Si–C 1.85 Å, order 1.15"], "charges_e": ["Si +0.36"], "dipole_D": 2.09, "symmetry_number": 1}}, "reaction_enthalpy_at_298_K_kJ_mol": {"ωB97M-V": -56.4, "PW6B95-D3(BJ)": -53.5, "PBE0-D3(BJ)": -55.9, "r²SCAN-D4": -54.8, "range": "2.9 kJ/mol, 5% of their mean size", "signs": "agree"}, "of_which_zero_point_kJ_mol": -0.1, "reaction_entropy_at_298_K_J_mol_K": 16.8, "ωB97M-V_reaction_free_energy_at_1_bar_kJ_mol": {"100 °C": -62.7, "200 °C": -64.5, "300 °C": -66.3, "400 °C": -68.1}, "paths": [{"whole_spin": "singlet", "tries": 208, "path": "The lowest found. A lower one may exist.", "stages": [{"saddle_between": "the reactants' complex and an intermediate that of the reacting bonds has only the old Pt–C and the new Pt–H, by descents in DFT", "imaginary_mode_cm-1": "93i", "enthalpy_over_the_free_reactants_at_298_K_kJ_mol": {"ωB97M-V": 44.5, "PW6B95-D3(BJ)": 46.8, "PBE0-D3(BJ)": 37.5, "r²SCAN-D4": 46.0, "range": "9.3 kJ/mol, 21% of their mean size", "signs": "agree"}, "of_which_zero_point_kJ_mol": 6.4, "entropy_at_298_K_J_mol_K": -190.9, "parting": ["Pt–C 2.14 Å, order 0.88", "Si–H 1.56 Å, order 0.74"], "forming": ["Pt–H 1.82 Å, order 0.21", "Si–C 3.00 Å, order 0.07"], "other_bonds_between_the_two": ["Pt–Si 2.61 Å, order 0.36"], "charge_on_the_first_reactants_atoms_e": 0.13, "structure_Å": "Pt 0.00 0.00 0.00; C 1.45 0.47 -1.40; H 2.30 -0.23 -1.33; H 1.84 1.49 -1.24; H 1.04 0.42 -2.42; C -0.85 1.81 -0.75; H -0.73 1.92 -1.84; H -1.92 1.92 -0.52; H -0.31 2.64 -0.27; C -1.43 -0.81 1.59; H -2.39 -1.01 1.10; C -1.15 0.53 1.85; H -1.90 1.26 1.54; C -0.14 1.05 2.85; H -0.60 1.07 3.85; H 0.07 2.09 2.58; C 1.18 0.27 2.87; H 1.12 -0.59 3.55; H 1.97 0.92 3.28; C 1.61 -0.21 1.48; H 2.47 0.30 1.05; C 1.30 -1.48 0.97; H 1.97 -1.87 0.20; C 0.47 -2.54 1.67; H 1.08 -3.07 2.42; H 0.18 -3.28 0.92; C -0.81 -1.99 2.33; H -0.62 -1.69 3.37; H -1.56 -2.79 2.38; Cl -1.65 -0.36 -3.53; Si -1.89 -0.89 -1.57; H -2.93 -0.03 -1.00; H -0.47 -1.35 -1.12; Cl -2.76 -2.77 -1.50"}, {"saddle_between": "an intermediate that of the reacting bonds has only the old Pt–C and the new Pt–H and the products' complex, by descents on the potential, whose saddle is like this one", "imaginary_mode_cm-1": "124i", "enthalpy_over_the_free_reactants_at_298_K_kJ_mol": {"ωB97M-V": 45.4, "PW6B95-D3(BJ)": 44.8, "PBE0-D3(BJ)": 42.4, "r²SCAN-D4": 48.7, "range": "6.3 kJ/mol, 14% of their mean size", "signs": "agree"}, "of_which_zero_point_kJ_mol": 4.8, "entropy_at_298_K_J_mol_K": -180.7, "parting": ["Pt–C 2.32 Å, order 0.35", "Si–H 3.25 Å, order 0.03"], "forming": ["Pt–H 1.57 Å, order 0.83", "Si–C 2.08 Å, order 0.78"], "other_bonds_between_the_two": ["Pt–Si 2.32 Å, order 0.69"], "charge_on_the_first_reactants_atoms_e": 0.25, "structure_Å": "Pt 0.00 0.00 0.00; C -1.69 -0.84 0.86; H -2.57 -0.84 0.21; H -1.94 -0.28 1.77; H -1.48 -1.89 1.15; C 0.94 -2.12 -0.10; H 0.40 -2.95 0.36; H 1.40 -1.55 0.73; H 1.78 -2.47 -0.71; C 1.17 1.70 -0.96; H 0.76 1.66 -1.97; C 2.09 0.72 -0.63; H 2.32 0.00 -1.42; C 3.13 0.82 0.48; H 3.99 0.19 0.19; H 3.52 1.85 0.50; C 2.71 0.38 1.90; H 3.45 0.78 2.62; H 2.80 -0.71 1.98; C 1.31 0.77 2.34; H 0.80 0.04 2.98; C 0.67 1.91 2.05; H -0.35 2.03 2.44; C 1.23 3.06 1.26; H 0.80 4.00 1.65; H 2.31 3.14 1.45; C 0.97 3.02 -0.26; H 1.62 3.77 -0.75; H -0.07 3.35 -0.46; Cl -1.12 -3.54 -1.72; Si -0.34 -1.59 -1.64; H -1.01 1.19 -0.10; H -1.51 -0.93 -2.27; Cl 1.05 -1.44 -3.20"}], "lowest_complexes_found": [{"what": "an intermediate that of the reacting bonds has only the old Pt–C and the new Pt–H", "enthalpy_over_the_free_reactants_at_298_K_kJ_mol": {"ωB97M-V": -26.4, "PW6B95-D3(BJ)": -14.1, "PBE0-D3(BJ)": -22.2, "r²SCAN-D4": -18.3, "range": "12.3 kJ/mol, 61% of their mean size", "signs": "agree"}, "entropy_at_298_K_J_mol_K": -183.3, "parting": ["Pt–C 2.17 Å, order 0.80", "Si–H 2.69 Å, order 0.06"], "forming": ["Pt–H 1.61 Å, order 0.73", "Si–C 2.93 Å, order 0.07"], "other_bonds_between_the_two": ["Pt–Si 2.27 Å, order 0.88"], "charge_on_the_first_reactants_atoms_e": 0.23}]}], "rates": {"°C": [100, 200, 300, 400], "log10_rate_constant_cm3_per_molecule_and_s": {"ωB97M-V": [-22.9, -21.5, -20.5, -19.8], "PW6B95-D3(BJ)": [-23.1, -21.6, -20.7, -20.0], "PBE0-D3(BJ)": [-22.1, -20.9, -20.0, -19.4], "r²SCAN-D4": [-23.2, -21.7, -20.7, -20.0], "range": [1.1, 0.8, 0.7, 0.6]}, "ωB97M-V_log10_chance_per_collision": [-13.3, -11.9, -11.0, -10.4], "ωB97M-V_limited_at_300_°C_by": "a saddle", "ωB97M-V_tunnelling_factor_at_the_highest_saddle": [1.0, 1.0, 1.0, 1.0]}, "doubts": ["Some of these results are doubtful; see the notes after them."], "notes_on_the_results": {"doubts": ["On the potential the singlet saddle's descent towards the products stops in a strained form, about 81 kJ/mol over them. The way between the two wasn't sought, so the barrier may be higher."]}, "run_times": ["search over shapes, conformers and spins, with the learned potential OrbMol-v2, 2 runs (26 to 29 atoms): 114 to 180 s each on 16 vCPUs (AMD EPYC, Intel Xeon).", "ωB97X-D3(BJ) relaxations and vibrations, and single points in four functionals, in PySCF, 2 runs (26 to 29 atoms): 2,354 to 2,460 s each on 8 vCPUs (AMD EPYC).", "search over shapes, conformers and spins, with the learned potential OrbMol-v2, 2 runs (5 to 8 atoms): 13 to 17 s each on 4 vCPUs (AMD EPYC, Intel Xeon).", "ωB97X-D3(BJ) relaxations and vibrations, and single points in four functionals, in PySCF, 2 runs (5 to 8 atoms): 66 to 168 s each on 4 vCPUs (AMD EPYC).", "search for a reaction's path, with the learned potential OrbMol-v2, 2 runs (34 atoms): 1,724 to 2,886 s each on 16 vCPUs (AMD EPYC, Intel Xeon).", "ωB97X-D3(BJ) saddle search and vibrations, and single points in four functionals, in PySCF, 2 runs (34 atoms): 6,222 to 22,490 s each on 16 vCPUs (AMD EPYC).", "ωB97X-D3(BJ) relaxation of a complex, its vibrations, and single points in four functionals, in PySCF (34 atoms): 5,831 s on 16 vCPUs (AMD EPYC)."]}